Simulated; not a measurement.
{"formula": "Bi2MgHfO6", "space_group": "R3", "property": "infrared spectrum", "method": {"name": "r²SCAN, from the harmonic vibrations at Γ and the Born charges", "program": "dft", "known_error": "In our tests of r²SCAN on 200 measured infrared and Raman lines of 41 crystals, half of the frequencies were within 1.6% and nine in ten within 7%, soft ones worst, but no intensity was compared with a measurement."}, "notes": ["By symmetry, the optical modes are 9A + 9E, seen in both Raman and infrared spectra.", "Only a few kinds of bond are examined in naming a mode's motion, so it may also stretch others.", "The lines are at their harmonic, transverse frequencies. Stability away from Γ wasn't calculated. Intensities are areas, averaged over directions and for a mole of the formula as it's written. A relative one has the largest as 100. Brackets give the direction of the field that is absorbed. Only the main shares of the kinetic energy are given.", "r²SCAN can greatly overstate the polar distortion of a salt of Pb or Bi, and the frequencies and the static permittivity may then be well off.", "The values leave out spin–orbit coupling.", "The remaining notes are on the crystal's structure and ground state.", "With spin–orbit coupling a gap in r²SCAN is usually too narrow, so it needn't be nearer the real one than the gap without."], "values": {"infrared_active_lines": 18, "strongest_line_cm-1": 219, "its_intensity_km_per_mol": 2008, "total_intensity_km_per_mol": 9973, "highest_polar_longitudinal_frequency_cm-1": 697, "lines": [{"frequency_cm-1": 72, "symmetry": "E (⊥ c)", "relative_intensity": 17, "raman_active": true, "kinetic_energy": "Bi 83%"}, {"frequency_cm-1": 106, "symmetry": "A (∥ c)", "relative_intensity": 0, "raman_active": true, "kinetic_energy": "Bi 74%, Hf 23%"}, {"frequency_cm-1": 127, "symmetry": "E (⊥ c)", "relative_intensity": 41, "raman_active": true, "kinetic_energy": "Bi 50%, Hf 31%, O 18%"}, {"frequency_cm-1": 146, "symmetry": "A (∥ c)", "relative_intensity": 25, "raman_active": true, "kinetic_energy": "Bi 43%, O 38%"}, {"frequency_cm-1": 215, "symmetry": "A (∥ c)", "relative_intensity": 20, "raman_active": true, "kinetic_energy": "O 63%, Hf 23%"}, {"frequency_cm-1": 219, "symmetry": "E (⊥ c)", "relative_intensity": 100, "raman_active": true, "kinetic_energy": "O 74%, Hf 21%"}, {"frequency_cm-1": 268, "symmetry": "A (∥ c)", "relative_intensity": 0, "raman_active": true, "kinetic_energy": "O 94%"}, {"frequency_cm-1": 271, "symmetry": "E (⊥ c)", "relative_intensity": 45, "raman_active": true, "kinetic_energy": "O 85%"}, {"frequency_cm-1": 306, "symmetry": "A (∥ c)", "relative_intensity": 43, "raman_active": true, "kinetic_energy": "O 68%"}, {"frequency_cm-1": 320, "symmetry": "E (⊥ c)", "relative_intensity": 46, "raman_active": true, "kinetic_energy": "Mg 66%, O 31%", "motion": "stretches Mg–O"}, {"frequency_cm-1": 325, "symmetry": "A (∥ c)", "relative_intensity": 52, "raman_active": true, "kinetic_energy": "Mg 72%, O 26%", "motion": "stretches Mg–O"}, {"frequency_cm-1": 343, "symmetry": "E (⊥ c)", "relative_intensity": 34, "raman_active": true, "kinetic_energy": "O 82%, Mg 18%"}, {"frequency_cm-1": 374, "symmetry": "E (⊥ c)", "relative_intensity": 9, "raman_active": true, "kinetic_energy": "O 99%"}, {"frequency_cm-1": 472, "symmetry": "A (∥ c)", "relative_intensity": 4, "raman_active": true, "kinetic_energy": "O 98%"}, {"frequency_cm-1": 482, "symmetry": "E (⊥ c)", "relative_intensity": 5, "raman_active": true, "kinetic_energy": "O 96%", "motion": "stretches Hf–O and Mg–O"}, {"frequency_cm-1": 530, "symmetry": "E (⊥ c)", "relative_intensity": 50, "raman_active": true, "kinetic_energy": "O 96%", "motion": "stretches Hf–O"}, {"frequency_cm-1": 534, "symmetry": "A (∥ c)", "relative_intensity": 4, "raman_active": true, "kinetic_energy": "O 98%", "motion": "stretches Hf–O and Mg–O"}, {"frequency_cm-1": 696, "symmetry": "A (∥ c)", "relative_intensity": 0, "raman_active": true, "kinetic_energy": "O 100%", "motion": "stretches Hf–O"}]}, "structure": {"cell": {"a": 5.723, "c": 14.336}, "sites": [["Bi", "3a", 0, 0, 0], ["Bi", "3a", 0, 0, 0.4974], ["Mg", "3a", 0, 0, 0.7142], ["Hf", "3a", 0, 0, 0.2148], ["O", "9b", 0.0991, 0.3613, 0.7781], ["O", "9b", 0.1048, 0.7502, 0.2783]], "relaxed_in": "r²SCAN", "starting_structure": "a guess, made by putting other elements into a known structure and scaling its cell"}, "ground_state": {"method": "r²SCAN", "program": "dft", "energy_above_hull_meV_per_atom": 39, "magnetic_order": "none"}, "notes_on_the_results": {"notes": ["The Born charges, as means over directions and each element's atoms, are 4.51 for Bi, 2.32 for Mg, 4.60 for Hf and −2.66 for O. A line's dipole needn't follow from the mean Born charges, since their principal values run from −3.44 to −1.51 for O.", "The remaining notes are on the crystal's structure and ground state.", "Without spin–orbit coupling, a wide gap in r²SCAN of an oxide of Bi is typically within about 10% of the measured edge of absorption."]}, "run_times": {"this_property": ["r²SCAN DFPT Γ-point phonons, permittivity and Born charges with their ground state (10 atoms, 4×4×4 k-mesh, further k-points of its own for the field's response): 23 s on 16 vCPUs (Intel Xeon)."]}}